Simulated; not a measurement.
{"series": "The size of Nb on a site of Ga in crystals with a gap, at the charge 0", "what_changes": "the host", "about": "These values are gathered from the members' own records, and the series may have further members that aren't given here. A pair of members is compared in the methods that have both. The methods disagree on it if two put it in opposite orders, each by more than any stated margin, and it's otherwise too close to tell if one is within that margin. Signs are counted likewise. A percentage is null where the mean size is within the margin. Agreement between methods doesn't show that they're right.", "quantities": [{"quantity": "the relaxation volume, in Å³", "methods_and_checks": ["Plane-wave PAW DFT, from supercells' stresses, with each method on its own lattice. Against measurements, and as a share of their mean size, HSE06 missed the volumes of 12 dopants in Si, Ge, GaAs and diamond by 20% on average, the pressure shifts of 16 levels in Si, Ge, GaAs and InP by 19%, and the traceless dipoles of 6 defects in Si and diamond by 26%, with every clear sign right. Most of those levels' shifts are largely the band's own. No other host was checked, and so no oxide or nitride."], "members": [{"member": "In0.5Ga0.5As ordered in (001) planes", "HSE06": 7.6, "DD-r²SCAN": 8.2, "r²SCAN": 7.9}, {"member": "wurtzite GaN", "HSE06": 6.8, "DD-r²SCAN": 7.0, "HSEsol": 6.5}, {"member": "zinc-blende GaAs", "HSE06": 8.2, "DD-r²SCAN": 8.7, "r²SCAN": 8.5}, {"member": "zinc-blende GaP", "HSE06": 7.5, "DD-r²SCAN": 8.0, "r²SCAN": 7.8}], "agreement": {"margin": 0.7, "all methods": {"on_each_member's_sign": {"agree": 4, "disagree": 0}, "on_each_pair's_order": {"agree": 2, "disagree": 0, "too_close_to_tell": 4}}, "DD-r²SCAN against HSE06": {"on_each_member's_sign": {"agree": 4, "disagree": 0}, "on_each_pair's_order": {"agree": 2, "disagree": 0, "too_close_to_tell": 4}, "mean_difference": 0.45, "mean_absolute_difference_as_percent_of_the_mean_size": 6.0, "mean_absolute_difference_in_changes_between_members_as_percent_of_their_mean_size": 27.9}, "r²SCAN against HSE06": {"on_each_member's_sign": {"agree": 3, "disagree": 0}, "on_each_pair's_order": {"agree": 0, "disagree": 0, "too_close_to_tell": 3}, "mean_difference": 0.3, "mean_absolute_difference_as_percent_of_the_mean_size": 3.9, "mean_absolute_difference_in_changes_between_members_as_percent_of_their_mean_size": null}}}]}